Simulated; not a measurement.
{"formula": "Mg2RuGa3", "space_group": "Cmcm", "property": "orbital make-up of the electronic states", "method": {"name": "r²SCAN, with Löwdin's projections of the states", "program": "our DFT code", "known_error": "In our tests on 61 crystals, our DFT code and VASP agreed within 0.05 eV on a centre and 1 point on a share nine times in ten, but another choice of orbitals often changes a share by 10 to 60% of itself, and typically moves a centre by 0.1 eV, or by 0.3 for an early metal's d and 0.7 for a metal's p."}, "notes": ["Our DFT code projects the states on free atoms' orbitals, made orthogonal by Löwdin's method, and our own script averages over energy, so counts and shares are approximate.", "A shell's centre is the mean energy of the middle 80% of its filled states, over all its element's atoms, and its marks are the means around their 10% and 90% points. Its count includes its share of the bonds, so a formally empty shell has one too.", "Energies are from the Fermi level, and states are counted down to −12 eV, or −17 for Ga 4s and Ga 4p. A shell may have gaps between its marks, so its centre is a mean and needn't be a level. Weight in a distant band can pull a mark far out, and the centre too.", "Densities of states are of both spins, and are converged to about 5%, except beside narrow peaks and in dips. Those at the Fermi level are averaged over about 0.1 eV, so beside a steep edge they take in its tail.", "The rest of the states lies in shells that aren't named, such as most elements' outer s, or in no orbital, as between the atoms. Most metals' empty p shells aren't projected on, so their neighbours' counts and shares take in part of that weight."], "caution": "The crystal's structure or ground state is in some doubt; see the notes after the results.", "values": {"filled_shells": {"Ru 4d": {"electrons_per_atom": 7.7, "centre_eV": -2.5, "lower_mark_eV": -4.5, "upper_mark_eV": -0.8}, "Ga 4s": {"electrons_per_atom": 1.1, "centre_eV": -7.19, "lower_mark_eV": -10.5, "upper_mark_eV": -2.6}, "Ga 4p": {"electrons_per_atom": 2.6, "centre_eV": -4.0, "lower_mark_eV": -8.5, "upper_mark_eV": -0.9}}, "states_at_the_fermi_level_per_eV_per_atom": 0.47, "mean_states_per_eV_per_atom_in_ranges_from_the_fermi_level": {"−1.5 to 0 eV": 0.33, "−0.3 to 0 eV": 0.39, "0 to 0.3 eV": 0.39, "0 to 1.5 eV": 0.32}, "shares_at_the_fermi_level_percent": {"Ru 4d": 47, "Ga 4p": 40, "Ga 4s": 4, "the rest": 9}, "states_at_the_fermi_level_per_eV_per_atom_of_its_element": {"Ru 4d": 1.33, "Ga 4s": 0.038, "Ga 4p": 0.37}}, "structure": {"cell": {"a": 5.262, "b": 8.817, "c": 8.445}, "sites": [["Mg", "8f", 0, 0.3261, 0.0668], ["Ru", "4c", 0, 0.8376, 0.25], ["Ga", "4a", 0, 0, 0], ["Ga", "8g", 0.24, 0.5907, 0.25]], "relaxed_in": "r²SCAN", "starting_structure": "a guess, made by putting other elements into another crystal's structure, and relaxing or resizing it with learned potentials"}, "ground_state": {"method": "r²SCAN", "program": "our DFT code", "energy_above_hull_meV_per_atom": 0, "magnetic_order": "none"}, "notes_on_the_results": {"notes": ["Within 1.5 eV of the Fermi level the density of states, per eV and atom and averaged over about 0.1 eV, is highest (0.48) at +0.05 eV. Within 1.5 eV of the Fermi level it is lowest (0.25) at −1.00 eV.", "The remaining notes are on the crystal's structure and ground state.", "Learned potentials relaxed some other structures of this formula and put them higher, and DFT didn't calculate them, so one may still be lower."]}, "run_times": {"this_property": ["Our DFT code, r²SCAN single point with density of states (12 atoms, 320 k-points, 1,800-point k-mesh for the density of states): 29 s on 16 vCPUs (AMD EPYC)."]}}